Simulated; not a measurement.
{"subject": "Diffusion of the Mo vacancy along the (211) twin boundary of MoSi2 (C11b)", "series": ["Vacancies, alone or with a guest, diffusing along the (211) twin boundary of MoSi2 (C11b), in which the moving element changes", "Diffusion of the Mo vacancy along grain boundaries of MoSi2 (C11b), in which the boundary changes"], "method": "Plane-wave PAW r²SCAN, at a cutoff of 450 eV, with no spin–orbit coupling, zero-point energy, tunnelling or entropy. The periodic cell has 162 sites and one defect, 8.4 Å from its images. Its size is fixed, as are the atoms at its second boundary, 12.9 Å away. The perfect crystal's cell has 81 sites, and meshes that are about as dense. The perfect crystal's lowest form was also relaxed in r²SCAN in a cell of 432 sites. That changes its lowest energy by +0.00 eV in r²SCAN, +0.00 eV in PBEsol and +0.00 eV in RPBE, and the segregation energies count from there. The perfect crystal's barriers are still the smaller cell's. A learned potential proposed the defect's forms and the hops between them, some of several atoms at once, within about 4.5 Å of the boundary. An optimiser of ours then relaxed on r²SCAN's forces the forms that might be lowest, and the forms and saddles of the lowest routes, aiming at 0.03 eV/Å, on 4 k-points and with a Gaussian smearing of 0.25 eV. Those runs had no spin. For some lesser hop it found only a path that stays under the route's top, and no saddle. Hops in which atoms pass from site to site in a ring round the cell, or that take an antisite about half its width from the rest of the defect, were left out. Each relaxed hop was traced from end to end, in steps that move no atom by more than about 1 Å, so a short one may have no points but its ends and its top. No frequencies were calculated. Each energy is a single point on 27 k-points, with a search for lower electronic states, extrapolated from a smearing of 0.15 eV. There the program solves a few k-points and interpolates to the rest, and the search's trials take a coarser mesh. The other methods are such single points on r²SCAN's deciding structures, on 27 k-points, scaled to their own volume of MoSi2: PBEsol (300 eV, lengths × 0.9978) and RPBE (300 eV, lengths × 1.0101). Lengths, charges and moments are r²SCAN's. A route is a chain of hops that carries the defect on without end, at least partly along the named direction, and its migration barrier is its highest point over that defect's lowest form. Either element could hop into the vacancy, making antisites near it (up to three in the search's starts), so the defect is any such group that lacks one Mo atom, and it travels whole. Routes that need a second vacancy are left out. The clean boundary has the crystal's composition, and a strongly bound defect may mean that a real one doesn't. Each migration barrier counts from the lowest state in its own cell, so where the boundary binds the mover it can have a higher one than the crystal and still carry more.", "known_errors": "In random cases without a gap, a second search, twice as hard and on another potential, changed the easiest direction's value by 0.03 eV on average (2% of the mean value), and by over 0.1 eV in 4 of 32, and the other direction's by 0.02 eV on average (1% of the mean value), and by over 0.1 eV in 3 of 32. In tests, mostly of metals' grain boundaries, a new search in a cell of about twice the area changed the easiest direction's value by 0.15 eV on average (8% of the mean value), and by over 0.1 eV in 7 of 12, and the other direction's by 0.13 eV on average (6% of the mean value), and by over 0.1 eV in 3 of 11. One ordered boundary or interface at 0 K isn't a real one, which is more disordered and has many routes. In MoSi2 and WSi2 a defect's energy can converge slowly with the cell's size. So a weak binding's sign may differ at a lower coverage. ", "lab_check": "Too few measurements could be compared to pass or fail our migration barriers in conducting compounds. The mean error of r²SCAN was 1.56 eV for 3 loosely measured activation energies of guests in films of TiN (205% of their size, with all of ours too high). Such measurements disagree widely, and a film may have open gaps between its grains.", "clean_boundary": {"method": "r²SCAN", "crystal": "C11b", "disorientation_deg": 42.11, "energy_J_m2": 1.551, "excess_volume_A": 0.22, "work_of_separation_J_m2": 3.24, "roomiest_hole_radius_A": 2.23, "roomiest_hole_radius_in_the_bulk_A": 1.73, "repeat_in_coincidence_cells": 1, "found_by": "A search of 886 trials on interatomic potentials, ranked by the learned PET-MAD, varied the grains' slide, the boundary's number of atoms and its repeat, at the crystal's composition. r²SCAN relaxed the lowest candidates, and this is the lowest of those that ended soundly, or the simplest that ties with it."}, "in_the_perfect_crystal": [{"defect": "the Mo vacancy", "searched": {"PET-MAD": {"starts": 284, "forms": 222, "paths": 135}, "r²SCAN": {"forms": 8, "paths": 4, "further_tops_looked_at": 9}}, "forms": [{"form": "A", "emptiest_Mo_site_before_it_was_emptied": {"neighbours_A": {"Si": [2.6, 2.6, 2.6, 2.6, 2.6, 2.6, 2.6, 2.6, 2.62, 2.62], "Mo": [3.2, 3.2, 3.2, 3.2]}, "next_atom_beyond_those_A": 4.14, "Voronoi_volume_A3": 13.3}, "nearest_atom_to_that_site_now_A": 2.54, "over_the_lowest_form_eV": {"r²SCAN": 0.0}}, {"form": "B", "antisites": ["Si on Mo, 2.6 Å from the empty site"], "element_of_the_empty_site": "Si", "emptiest_Si_site_before_it_was_emptied": {"neighbours_A": {"Si": [2.58, 2.63, 2.63, 2.63, 2.63, 3.2, 3.2, 3.2, 3.2], "Mo": [2.6, 2.6, 2.6, 2.6, 2.62]}, "next_atom_beyond_those_A": 4.11, "Voronoi_volume_A3": 13.4}, "nearest_atom_to_that_site_now_A": 2.43, "over_the_lowest_form_eV": {"r²SCAN": 2.74}}, {"form": "C", "antisites": ["Si on Mo, 5.2 Å from the empty site"], "element_of_the_empty_site": "Si", "emptiest_Si_site_before_it_was_emptied": {"neighbours_A": {"Si": [2.58, 2.63, 2.63, 2.63, 2.63, 3.2, 3.2, 3.2, 3.2], "Mo": [2.6, 2.6, 2.6, 2.6, 2.62]}, "next_atom_beyond_those_A": 4.11, "Voronoi_volume_A3": 13.4}, "nearest_atom_to_that_site_now_A": 1.96, "over_the_lowest_form_eV": {"r²SCAN": 2.91}}, {"form": "D", "antisites": ["Si on Mo, 4.1 Å from the empty site"], "element_of_the_empty_site": "Si", "emptiest_Si_site_before_it_was_emptied": {"neighbours_A": {"Si": [2.58, 2.63, 2.63, 2.63, 2.63, 3.2, 3.2, 3.2, 3.2], "Mo": [2.6, 2.6, 2.6, 2.6, 2.62]}, "next_atom_beyond_those_A": 4.11, "Voronoi_volume_A3": 13.4}, "nearest_atom_to_that_site_now_A": 2.43, "over_the_lowest_form_eV": {"r²SCAN": 3.08}}, {"form": "E", "antisites": ["Si on Mo, 5.2 Å from the empty site"], "element_of_the_empty_site": "Si", "emptiest_Si_site_before_it_was_emptied": {"neighbours_A": {"Si": [2.58, 2.63, 2.63, 2.63, 2.63, 3.2, 3.2, 3.2, 3.2], "Mo": [2.6, 2.6, 2.6, 2.6, 2.62]}, "next_atom_beyond_those_A": 4.11, "Voronoi_volume_A3": 13.4}, "nearest_atom_to_that_site_now_A": 2.47, "over_the_lowest_form_eV": {"r²SCAN": 3.1}}, {"form": "F", "antisites": ["Si on Mo, 5.2 Å from the empty site"], "element_of_the_empty_site": "Si", "emptiest_Si_site_before_it_was_emptied": {"neighbours_A": {"Si": [2.58, 2.63, 2.63, 2.63, 2.63, 3.2, 3.2, 3.2, 3.2], "Mo": [2.6, 2.6, 2.6, 2.6, 2.62]}, "next_atom_beyond_those_A": 4.11, "Voronoi_volume_A3": 13.4}, "nearest_atom_to_that_site_now_A": 2.29, "over_the_lowest_form_eV": {"r²SCAN": 3.38}}, {"form": "G", "antisites": ["Si on Mo, 3.2 Å from the empty site"], "atoms_between_sites": ["Mo"], "element_of_the_empty_site": "Mo", "emptiest_Mo_site_before_it_was_emptied": {"neighbours_A": {"Si": [2.6, 2.6, 2.6, 2.6, 2.6, 2.6, 2.6, 2.6, 2.62, 2.62], "Mo": [3.2, 3.2, 3.2, 3.2]}, "next_atom_beyond_those_A": 4.14, "Voronoi_volume_A3": 13.3}, "nearest_atom_to_that_site_now_A": 1.99, "over_the_lowest_form_eV": {"r²SCAN": 4.78}}, {"form": "H", "antisites": ["Si on Mo, 2.6 Å from the empty site", "Si on Mo, 2.6 Å from the empty site"], "atoms_between_sites": ["Mo"], "element_of_the_empty_site": "Si", "emptiest_Si_site_before_it_was_emptied": {"neighbours_A": {"Si": [2.58, 2.63, 2.63, 2.63, 2.63, 3.2, 3.2, 3.2, 3.2], "Mo": [2.6, 2.6, 2.6, 2.6, 2.62]}, "next_atom_beyond_those_A": 4.11, "Voronoi_volume_A3": 13.4}, "nearest_atom_to_that_site_now_A": 2.28, "over_the_lowest_form_eV": {"r²SCAN": 5.22}}], "main_hops": [{"hop": 1, "between_forms": ["H", "G"], "atoms_that_move_A": [["Si", 1.85]], "Si_at_the_top": {"neighbours_A": {"Si": [2.39, 2.46, 2.56, 2.6, 2.83, 2.93, 2.97], "Mo": [2.41, 2.78]}, "next_atom_beyond_those_A": 3.01, "Voronoi_volume_A3": 15.1, "Bader_charge_e": -0.02}, "top": "Its higher end, as no barrier was found between the two.", "top_over_its_two_ends_eV": {"r²SCAN": [0.0, 0.44]}, "top_over_the_lowest_form_eV": {"r²SCAN": 5.22}}, {"hop": 2, "between_forms": ["G", "D"], "atoms_that_move_A": [["Si", 2.34], ["Mo", 2.0]], "Si_at_the_top": {"neighbours_A": {"Mo": [2.56, 2.61, 2.62, 2.63, 2.69], "Si": [2.57, 2.58, 2.6, 2.68, 3.08, 3.1, 3.22, 3.31]}, "next_atom_beyond_those_A": 3.98, "Voronoi_volume_A3": 14.5, "Bader_charge_e": -0.09}, "top_over_its_two_ends_eV": {"r²SCAN": [1.12, 2.83]}, "top_over_the_lowest_form_eV": {"r²SCAN": 5.9}}], "lowest_route_in_any_direction": {"hops_in_a_repeat": 4, "repeat_A": 3.2, "highest_hop": 2, "migration_barrier_eV": {"r²SCAN": 5.9, "PBEsol": 5.62, "RPBE": 5.33}}}], "at_the_boundary": [{"defect": "the Mo vacancy", "searched": {"PET-MAD": {"starts": 789, "forms": 284, "paths": 946}, "r²SCAN": {"forms": 18, "paths": 12, "further_tops_looked_at": 18}}, "forms": [{"form": "A", "emptiest_Mo_site_before_it_was_emptied": {"height_A": 1.56, "neighbours_A": {"Si": [2.49, 2.55, 2.58, 2.59, 2.61, 2.61, 2.61, 2.62, 2.64]}, "next_atom_beyond_those_A": 3.13, "Voronoi_volume_A3": 14.0}, "nearest_atom_to_that_site_now_A": 2.21, "over_the_lowest_form_eV": {"r²SCAN": 0.0}}, {"form": "B", "emptiest_Mo_site_before_it_was_emptied": {"height_A": 1.56, "neighbours_A": {"Si": [2.49, 2.55, 2.58, 2.59, 2.61, 2.61, 2.61, 2.62, 2.64]}, "next_atom_beyond_those_A": 3.13, "Voronoi_volume_A3": 14.0}, "nearest_atom_to_that_site_now_A": 2.22, "over_the_lowest_form_eV": {"r²SCAN": 0.07}}, {"form": "C", "emptiest_Mo_site_before_it_was_emptied": {"height_A": 2.94, "neighbours_A": {"Si": [2.47, 2.56, 2.58, 2.59, 2.59, 2.61, 2.62, 2.62, 2.63]}, "next_atom_beyond_those_A": 3.18, "Voronoi_volume_A3": 13.7}, "nearest_atom_to_that_site_now_A": 2.1, "over_the_lowest_form_eV": {"r²SCAN": 0.07}}, {"form": "D", "emptiest_Mo_site_before_it_was_emptied": {"height_A": 0.0, "neighbours_A": {"Si": [2.45, 2.5, 2.65, 2.65, 2.67, 2.67, 2.68, 2.74, 2.74, 2.77]}, "next_atom_beyond_those_A": 3.26, "Voronoi_volume_A3": 14.4}, "nearest_atom_to_that_site_now_A": 2.12, "over_the_lowest_form_eV": {"r²SCAN": 0.08}}, {"form": "E", "atoms_between_sites": ["Si"], "element_of_the_empty_site": "Si", "emptiest_Si_site_before_it_was_emptied": {"height_A": 0.0, "neighbours_A": {"Si": [2.41, 2.41, 2.55, 2.77, 2.77], "Mo": [2.45, 2.49, 2.49, 2.5]}, "next_atom_beyond_those_A": 3.4, "Voronoi_volume_A3": 13.2}, "nearest_atom_to_that_site_now_A": 1.85, "over_the_lowest_form_eV": {"r²SCAN": 0.5}}, {"form": "F", "atoms_between_sites": ["Si"], "element_of_the_empty_site": "Si", "emptiest_Si_site_before_it_was_emptied": {"height_A": 1.23, "neighbours_A": {"Si": [2.45, 2.5, 2.61, 2.68, 2.73], "Mo": [2.47, 2.61, 2.61, 2.67]}, "next_atom_beyond_those_A": 3.04, "Voronoi_volume_A3": 13.9}, "nearest_atom_to_that_site_now_A": 2.3, "host_atoms_well_off_their_sites": 1, "over_the_lowest_form_eV": {"r²SCAN": 0.52}}, {"form": "G", "atoms_between_sites": ["Si"], "element_of_the_empty_site": "Si", "emptiest_Si_site_before_it_was_emptied": {"height_A": 1.99, "neighbours_A": {"Si": [2.41, 2.57, 2.61, 2.62, 2.65], "Mo": [2.58, 2.59, 2.6, 2.64, 2.65]}, "next_atom_beyond_those_A": 3.22, "Voronoi_volume_A3": 13.3}, "nearest_atom_to_that_site_now_A": 1.97, "over_the_lowest_form_eV": {"r²SCAN": 0.88}}, {"form": "H", "emptiest_Mo_site_before_it_was_emptied": {"height_A": 1.56, "neighbours_A": {"Si": [2.49, 2.55, 2.58, 2.59, 2.61, 2.61, 2.61, 2.62, 2.64]}, "next_atom_beyond_those_A": 3.13, "Voronoi_volume_A3": 14.0}, "nearest_atom_to_that_site_now_A": 1.64, "host_atoms_well_off_their_sites": 2, "over_the_lowest_form_eV": {"r²SCAN": 1.74}}, {"form": "I", "emptiest_Mo_site_before_it_was_emptied": {"height_A": 1.56, "neighbours_A": {"Si": [2.49, 2.55, 2.58, 2.59, 2.61, 2.61, 2.61, 2.62, 2.64]}, "next_atom_beyond_those_A": 3.13, "Voronoi_volume_A3": 14.0}, "nearest_atom_to_that_site_now_A": 2.02, "host_atoms_well_off_their_sites": 3, "over_the_lowest_form_eV": {"r²SCAN": 2.36}}, {"form": "J", "atoms_between_sites": ["Mo", "Si", "Si"], "element_of_the_empty_site": "Si", "emptiest_Si_site_before_it_was_emptied": {"height_A": 1.99, "neighbours_A": {"Si": [2.41, 2.57, 2.61, 2.62, 2.65], "Mo": [2.58, 2.59, 2.6, 2.64, 2.65]}, "next_atom_beyond_those_A": 3.22, "Voronoi_volume_A3": 13.3}, "nearest_atom_to_that_site_now_A": 1.8, "host_atoms_well_off_their_sites": 3, "over_the_lowest_form_eV": {"r²SCAN": 2.59}}, {"form": "K", "atoms_between_sites": ["Mo", "Si", "Si", "Si"], "element_of_the_empty_site": "Si", "emptiest_Si_site_before_it_was_emptied": {"height_A": 0.0, "neighbours_A": {"Si": [2.41, 2.41, 2.55, 2.77, 2.77], "Mo": [2.45, 2.49, 2.49, 2.5]}, "next_atom_beyond_those_A": 3.4, "Voronoi_volume_A3": 13.2}, "nearest_atom_to_that_site_now_A": 2.18, "host_atoms_well_off_their_sites": 3, "over_the_lowest_form_eV": {"r²SCAN": 2.93}}, {"form": "L", "emptiest_Mo_site_before_it_was_emptied": {"height_A": 1.56, "neighbours_A": {"Si": [2.49, 2.55, 2.58, 2.59, 2.61, 2.61, 2.61, 2.62, 2.64]}, "next_atom_beyond_those_A": 3.13, "Voronoi_volume_A3": 14.0}, "nearest_atom_to_that_site_now_A": 2.01, "host_atoms_well_off_their_sites": 1, "over_the_lowest_form_eV": {"r²SCAN": 2.94}}, {"form": "M", "atoms_between_sites": ["Mo", "Si", "Si", "Si", "Si"], "element_of_the_empty_site": "Si", "emptiest_Si_site_before_it_was_emptied": {"height_A": 1.99, "neighbours_A": {"Si": [2.41, 2.57, 2.61, 2.62, 2.65], "Mo": [2.58, 2.59, 2.6, 2.64, 2.65]}, "next_atom_beyond_those_A": 3.22, "Voronoi_volume_A3": 13.3}, "nearest_atom_to_that_site_now_A": 1.67, "host_atoms_well_off_their_sites": 1, "over_the_lowest_form_eV": {"r²SCAN": 3.13}}], "main_hops": [{"hop": 1, "between_forms": ["M", "J"], "atoms_that_move_A": [["Si", 1.47]], "Si_at_the_top": {"height_A": 1.07, "neighbours_A": {"Si": [2.36, 2.54, 2.73, 2.83, 2.89], "Mo": [2.67, 2.75, 2.83]}, "next_atom_beyond_those_A": 3.14, "Voronoi_volume_A3": 17.1, "Bader_charge_e": -0.07}, "top": "Its higher end, as no barrier was found between the two.", "top_over_its_two_ends_eV": {"r²SCAN": [0.0, 0.54]}, "top_over_the_lowest_form_eV": {"r²SCAN": 3.13}}, {"hop": 2, "between_forms": ["M", "K"], "atoms_that_move_A": [["Si", 1.51]], "Si_at_the_top": {"height_A": 0.67, "neighbours_A": {"Si": [2.46, 2.51, 2.62, 2.76], "Mo": [2.49, 2.52, 2.71, 3.0]}, "next_atom_beyond_those_A": 3.23, "Voronoi_volume_A3": 16.3, "Bader_charge_e": -0.02}, "top": "Its higher end, as no barrier was found between the two.", "top_over_its_two_ends_eV": {"r²SCAN": [0.0, 0.21]}, "top_over_the_lowest_form_eV": {"r²SCAN": 3.13}}, {"hop": 3, "between_forms": ["K", "A"], "atoms_that_move_A": [["Si", 2.18], ["Mo", 1.67], ["Si", 1.57]], "Si_at_the_top": {"height_A": 0.68, "neighbours_A": {"Mo": [2.32, 2.37, 2.45], "Si": [2.42, 2.57, 2.69]}, "next_atom_beyond_those_A": 3.26, "Voronoi_volume_A3": 15.5, "Bader_charge_e": 0.02}, "top_over_its_two_ends_eV": {"r²SCAN": [0.29, 3.21]}, "top_over_the_lowest_form_eV": {"r²SCAN": 3.21}}, {"hop": 4, "between_forms": ["L", "I"], "atoms_that_move_A": [["Si", 1.75], ["Mo", 1.38]], "Si_at_the_top": {"height_A": 1.34, "neighbours_A": {"Mo": [2.33, 2.63], "Si": [2.34, 2.42, 2.43]}, "next_atom_beyond_those_A": 2.97, "Voronoi_volume_A3": 15.2, "Bader_charge_e": -0.15}, "top_over_its_two_ends_eV": {"r²SCAN": [0.39, 0.97]}, "top_over_the_lowest_form_eV": {"r²SCAN": 3.33}}], "lowest_route_along_[1-20]": {"hops_in_a_repeat": 8, "repeat_A": {"[1-20]": 2.15, "[21-5]": 3.98}, "highest_hop": 4, "migration_barrier_eV": {"r²SCAN": 3.33, "PBEsol": 3.17, "RPBE": 2.99}}, "lowest_route_along_[21-5]": {"hops_in_a_repeat": 8, "repeat_A": {"[1-20]": 2.15, "[21-5]": 3.98}, "highest_hop": 4, "migration_barrier_eV": {"r²SCAN": 3.33, "PBEsol": 3.17, "RPBE": 2.99}}}], "result": {"in the perfect crystal": {"migration_barrier_eV": {"r²SCAN": 5.9, "PBEsol": 5.62, "RPBE": 5.33}}, "along [1-20]": {"migration_barrier_eV": {"r²SCAN": 3.33, "PBEsol": 3.17, "RPBE": 2.99}}, "along [21-5]": {"migration_barrier_eV": {"r²SCAN": 3.33, "PBEsol": 3.17, "RPBE": 2.99}}, "segregation_energy_eV_negative_if_bound": {"r²SCAN": -0.7, "PBEsol": -0.58, "RPBE": -0.59}, "easiest_top_over_the_lowest_state_in_the_perfect_crystal_eV": {"r²SCAN": 2.63, "PBEsol": 2.59, "RPBE": 2.4}, "easiest_direction_less_the_perfect_crystal_eV": {"r²SCAN": -2.57, "PBEsol": -2.45, "RPBE": -2.34}, "agreement": "The methods agree on the sign. In r²SCAN, PBEsol and RPBE the migration barrier is lower along the boundary. They span 0.23 eV, or 9% of the largest.", "with_the_segregation_energy_counted": {"about": "That difference plus the segregation energy is the change in the activation energy of the flux that this defect carries, while it's dilute and in equilibrium with the perfect crystal. A strongly bound one soon fills its sites, and then gains less. Another defect may carry more.", "easiest_direction_less_the_perfect_crystal_eV": {"r²SCAN": -3.27, "PBEsol": -3.03, "RPBE": -2.93}, "agreement": "The methods agree on the sign. In r²SCAN, PBEsol and RPBE that flux has a lower activation energy along the boundary. They span 0.34 eV, or 10% of the largest."}, "log10_rates": {"about": "The common logarithm of (kT/h) exp(−E/kT), per second, with that migration barrier as E. The prefactor is assumed, and entropies and correlation are left out, so it may be off by a few powers of ten. It's for a defect that is already there.", "at_100_C": {"easiest direction": {"r²SCAN": -32.1, "PBEsol": -29.9, "RPBE": -27.5, "spread": 4.6}, "perfect crystal": {"r²SCAN": -66.8, "PBEsol": -63.0, "RPBE": -59.1, "spread": 7.7}}, "at_400_C": {"easiest direction": {"r²SCAN": -11.8, "PBEsol": -10.6, "RPBE": -9.2, "spread": 2.6}, "perfect crystal": {"r²SCAN": -31.0, "PBEsol": -28.9, "RPBE": -26.8, "spread": 4.2}}}}, "structures": {"of": "the Mo vacancy, at the boundary, relaxed in r²SCAN", "cell_A": [[9.3072, 3.9741, 0.0], [-2.8638, 7.9482, 0.0], [0.0, 0.0, 25.7905]], "boundary_at_z_A": 12.9, "symbols": "Si Si Si Si Si Si Si Si Si Si Si Si Si Si Si Si Si Si Mo Mo Mo Mo Mo Mo Mo Mo Mo Si Si Si Si Si Si Si Si Si Si Si Si Si Si Si Si Si Si Si Si Si Si Si Si Si Si Si Si Si Si Si Si Si Si Si Si Si Si Si Si Si Si Si Si Si Si Si Si Si Si Si Si Si Si Si Si Si Si Si Si Si Si Si Si Si Si Si Si Si Si Si Si Si Si Si Si Si Si Si Si Si Si Si Si Si Si Si Si Si Si Mo Mo Mo Mo Mo Mo Mo Mo Mo Mo Mo Mo Mo Mo Mo Mo Mo Mo Mo Mo Mo Mo Mo Mo Mo Mo Mo Mo Mo Mo Mo Mo Mo Mo Mo Mo Mo Mo Mo Mo Mo Mo Mo Mo", "lowest_form_A": [[2.42, 1.41, 0.0], [4.62, 0.12, 0.0], [4.27, -2.28, 1.23], [1.44, 0.48, 1.99], [1.44, 0.48, 23.8], [4.27, -2.28, 24.56], [4.56, 5.38, 0.0], [6.77, 4.1, 0.0], [6.42, 1.69, 1.23], [3.59, 4.45, 1.99], [3.59, 4.45, 23.8], [6.42, 1.69, 24.56], [6.71, 9.36, 0.0], [8.92, 8.07, 0.0], [8.56, 5.66, 1.23], [5.74, 8.43, 1.99], [5.74, 8.43, 23.8], [8.56, 5.66, 24.56], [2.23, -1.09, 0.0], [6.46, -0.9, 1.56], [6.46, -0.9, 24.23], [4.38, 2.89, 0.0], [8.61, 3.08, 1.56], [8.61, 3.08, 24.23], [6.52, 6.86, 0.0], [10.75, 7.05, 1.56], [10.75, 7.05, 24.23], [3.62, 1.92, 2.45], [5.71, 0.74, 3.43], [5.74, -1.79, 3.85], [2.86, 1.01, 4.84], [2.88, -1.53, 5.26], [5.02, -2.72, 6.22], [2.15, 2.7, 6.7], [4.3, 1.52, 7.63], [4.3, -1.03, 8.07], [1.44, 1.74, 9.06], [1.42, -0.67, 9.64], [3.53, -1.9, 10.48], [5.74, -0.49, 10.89], [2.97, 2.26, 11.67], [4.8, -1.44, 12.86], [2.74, -0.2, 13.42], [2.83, 2.31, 14.07], [5.74, -0.49, 14.89], [3.55, -1.93, 15.34], [1.43, -0.76, 16.33], [1.41, 1.8, 16.73], [4.29, -1.01, 17.71], [4.29, 1.52, 18.16], [2.14, 2.71, 19.1], [5.0, -2.71, 19.57], [2.87, -1.52, 20.53], [2.85, 1.02, 20.96], [5.73, -1.79, 21.94], [5.7, 0.74, 22.36], [3.61, 1.92, 23.34], [5.76, 5.89, 2.45], [7.86, 4.71, 3.43], [7.89, 2.18, 3.85], [5.01, 4.99, 4.83], [5.03, 2.45, 5.26], [7.17, 1.26, 6.22], [4.3, 6.68, 6.68], [6.44, 5.49, 7.65], [6.46, 2.95, 8.08], [3.59, 5.75, 9.05], [3.64, 3.22, 9.46], [5.74, 2.06, 10.45], [7.98, 3.53, 10.92], [5.06, 6.25, 11.66], [6.9, 2.58, 12.86], [4.7, 3.83, 12.91], [5.03, 6.26, 14.11], [7.86, 3.52, 14.87], [5.69, 2.06, 15.32], [3.59, 3.23, 16.3], [3.57, 5.76, 16.74], [6.44, 2.96, 17.71], [6.43, 5.5, 18.14], [4.29, 6.68, 19.1], [7.15, 1.27, 19.57], [5.02, 2.45, 20.54], [5.0, 4.99, 20.96], [7.88, 2.19, 21.94], [7.85, 4.72, 22.36], [5.76, 5.9, 23.34], [7.91, 9.87, 2.45], [10.0, 8.69, 3.43], [10.04, 6.16, 3.85], [7.16, 8.96, 4.84], [7.18, 6.42, 5.26], [9.32, 5.24, 6.22], [6.46, 10.65, 6.7], [8.57, 9.48, 7.68], [8.6, 6.92, 8.07], [5.73, 9.73, 9.05], [5.77, 7.19, 9.47], [7.89, 6.0, 10.48], [10.02, 7.51, 10.89], [7.16, 10.18, 11.68], [9.14, 6.38, 12.69], [6.88, 7.8, 12.93], [7.16, 10.26, 14.06], [9.97, 7.47, 14.84], [7.83, 6.05, 15.29], [5.74, 7.22, 16.31], [5.7, 9.74, 16.73], [8.58, 6.94, 17.7], [8.58, 9.47, 18.14], [6.44, 10.66, 19.1], [9.3, 5.24, 19.57], [7.16, 6.43, 20.53], [7.15, 8.97, 20.96], [10.03, 6.16, 21.94], [10.0, 8.69, 22.36], [7.91, 9.87, 23.34], [3.57, -0.66, 2.95], [0.72, -0.4, 4.33], [5.03, -0.14, 5.75], [2.15, 0.12, 7.15], [6.45, 0.38, 8.56], [3.62, 0.65, 9.91], [4.96, 1.06, 12.91], [0.7, 0.91, 14.48], [3.57, 0.64, 15.8], [6.43, 0.4, 17.22], [2.14, 0.13, 18.64], [5.01, -0.13, 20.04], [0.71, -0.39, 21.46], [3.57, -0.65, 22.84], [5.72, 3.32, 2.95], [2.87, 3.57, 4.33], [7.18, 3.84, 5.76], [4.3, 4.1, 7.14], [8.6, 4.36, 8.57], [5.76, 4.62, 9.94], [2.88, 4.83, 11.33], [7.05, 5.07, 12.9], [2.84, 4.87, 14.47], [5.72, 4.63, 15.83], [8.58, 4.37, 17.22], [4.29, 4.1, 18.64], [7.16, 3.85, 20.04], [2.86, 3.58, 21.46], [5.72, 3.32, 22.84], [7.87, 7.29, 2.95], [5.02, 7.55, 4.33], [9.32, 7.82, 5.76], [6.45, 8.07, 7.14], [10.74, 8.31, 8.6], [7.89, 8.58, 9.95], [5.01, 8.81, 11.32], [9.25, 9.03, 12.9], [4.99, 8.86, 14.45], [7.87, 8.62, 15.82], [10.73, 8.34, 17.22], [6.43, 8.08, 18.64], [9.3, 7.82, 20.04], [5.01, 7.56, 21.46], [7.86, 7.3, 22.84]], "top_of_the_easiest_route_A": [[2.42, 1.41, 0.0], [4.62, 0.12, 0.0], [4.27, -2.28, 1.23], [1.44, 0.48, 1.99], [1.44, 0.48, 23.8], [4.27, -2.28, 24.56], [4.56, 5.38, 0.0], [6.77, 4.1, 0.0], [6.42, 1.69, 1.23], [3.59, 4.45, 1.99], [3.59, 4.45, 23.8], [6.42, 1.69, 24.56], [6.71, 9.36, 0.0], [8.92, 8.07, 0.0], [8.56, 5.66, 1.23], [5.74, 8.43, 1.99], [5.74, 8.43, 23.8], [8.56, 5.66, 24.56], [2.23, -1.09, 0.0], [6.46, -0.9, 1.56], [6.46, -0.9, 24.23], [4.38, 2.89, 0.0], [8.61, 3.08, 1.56], [8.61, 3.08, 24.23], [6.52, 6.86, 0.0], [10.75, 7.05, 1.56], [10.75, 7.05, 24.23], [3.62, 1.93, 2.44], [5.7, 0.75, 3.42], [5.74, -1.78, 3.84], [2.86, 1.03, 4.82], [2.88, -1.51, 5.24], [5.02, -2.68, 6.19], [2.17, 2.73, 6.68], [4.27, 1.57, 7.67], [4.28, -1.0, 8.07], [1.45, 1.8, 8.96], [1.44, -0.79, 9.36], [3.55, -1.84, 10.45], [5.73, -0.4, 10.89], [1.54, 0.25, 11.56], [4.95, -1.63, 12.65], [2.89, -0.26, 13.5], [3.02, 2.27, 14.27], [5.74, -0.55, 14.83], [3.59, -2.0, 15.34], [1.44, -0.78, 16.35], [1.43, 1.76, 16.75], [4.31, -1.05, 17.73], [4.31, 1.5, 18.19], [2.15, 2.68, 19.12], [5.01, -2.73, 19.58], [2.87, -1.54, 20.54], [2.86, 1.0, 20.97], [5.74, -1.8, 21.95], [5.7, 0.73, 22.37], [3.62, 1.91, 23.35], [5.76, 5.9, 2.45], [7.85, 4.72, 3.43], [7.88, 2.19, 3.85], [5.0, 5.0, 4.85], [5.02, 2.46, 5.25], [7.15, 1.28, 6.22], [4.28, 6.7, 6.69], [6.42, 5.51, 7.63], [6.4, 2.98, 8.1], [3.58, 5.71, 9.03], [3.39, 3.34, 9.94], [5.65, 2.09, 10.46], [7.85, 3.53, 10.91], [5.23, 6.41, 11.72], [6.86, 2.59, 12.94], [4.58, 3.7, 12.36], [4.96, 6.14, 14.07], [7.88, 3.5, 14.89], [5.7, 2.03, 15.34], [3.62, 3.22, 16.36], [3.57, 5.74, 16.74], [6.45, 2.94, 17.73], [6.44, 5.48, 18.15], [4.3, 6.66, 19.11], [7.16, 1.25, 19.58], [5.02, 2.44, 20.55], [5.01, 4.98, 20.97], [7.88, 2.18, 21.94], [7.85, 4.71, 22.37], [5.76, 5.89, 23.35], [7.91, 9.87, 2.44], [10.0, 8.69, 3.42], [10.03, 6.16, 3.84], [7.15, 8.97, 4.82], [7.17, 6.44, 5.25], [9.32, 5.26, 6.2], [6.44, 10.66, 6.67], [8.59, 9.48, 7.6], [8.58, 6.93, 8.06], [5.7, 9.76, 9.04], [5.75, 7.23, 9.47], [7.84, 6.02, 10.47], [10.09, 7.71, 10.77], [7.18, 9.98, 11.77], [9.14, 6.39, 12.65], [6.95, 7.74, 13.23], [7.16, 10.25, 14.12], [9.98, 7.41, 14.85], [7.84, 6.01, 15.3], [5.73, 7.17, 16.3], [5.71, 9.71, 16.74], [8.59, 6.91, 17.71], [8.59, 9.44, 18.16], [6.44, 10.64, 19.11], [9.31, 5.22, 19.58], [7.17, 6.41, 20.54], [7.15, 8.95, 20.96], [10.03, 6.15, 21.95], [10.0, 8.68, 22.37], [7.91, 9.86, 23.35], [3.58, -0.65, 2.93], [0.72, -0.39, 4.32], [5.01, -0.1, 5.75], [2.13, 0.14, 7.12], [6.42, 0.38, 8.59], [3.56, 0.68, 9.93], [4.99, 1.05, 12.91], [0.73, 0.87, 14.49], [3.6, 0.57, 15.86], [6.43, 0.37, 17.24], [2.15, 0.11, 18.65], [5.01, -0.15, 20.05], [0.72, -0.41, 21.46], [3.57, -0.66, 22.85], [5.72, 3.33, 2.94], [2.86, 3.59, 4.32], [7.18, 3.86, 5.77], [4.3, 4.13, 7.12], [8.58, 4.38, 8.59], [5.7, 4.64, 10.0], [2.26, 2.4, 12.06], [7.08, 5.08, 12.9], [2.84, 4.8, 14.44], [5.74, 4.61, 15.88], [8.59, 4.34, 17.24], [4.3, 4.08, 18.66], [7.16, 3.83, 20.05], [2.87, 3.57, 21.47], [5.72, 3.32, 22.85], [7.87, 7.3, 2.94], [5.01, 7.56, 4.33], [9.31, 7.83, 5.74], [6.43, 8.1, 7.14], [10.73, 8.37, 8.5], [7.9, 8.61, 9.88], [5.0, 8.9, 11.31], [9.26, 8.97, 12.91], [4.98, 8.82, 14.47], [7.87, 8.57, 15.82], [10.75, 8.3, 17.24], [6.44, 8.06, 18.65], [9.31, 7.8, 20.04], [5.01, 7.54, 21.46], [7.87, 7.29, 22.85]]}, "run_times": ["search for forms and paths on the learned potential PET-MAD, 2 runs (161 atoms): 1,714 to 8,324 s each on 16 vCPUs (AMD EPYC, Intel Xeon).", "r²SCAN relaxations of forms, paths and saddles in the DFT code, 49 runs (80 to 161 atoms): 134 to 4,659 s each on 8 vCPUs (AMD EPYC, Intel Xeon).", "search for forms and paths on the learned potential PET-MAD, 23 runs (80 to 161 atoms): 4 to 2,717 s each on 8 vCPUs (AMD EPYC, Intel Xeon).", "r²SCAN single point, with a search for lower electronic states, in the DFT code, 11 runs (161 to 162 atoms): 27 to 34 s each on one H200.", "r²SCAN single point, with a search for lower electronic states, in the DFT code, 7 runs (161 to 432 atoms): 31 to 71 s each on one H100.", "PBEsol stresses of the perfect crystal, for its lattice, in the DFT code (3 atoms): 20 s on 16 vCPUs (AMD EPYC).", "PBEsol single point, with a search for lower electronic states, in the DFT code, 2 runs (161 to 162 atoms): 14 s each on one H200.", "PBEsol single point, with a search for lower electronic states, in the DFT code, 3 runs (161 to 432 atoms): 21 to 35 s each on one H100.", "RPBE stresses of the perfect crystal, for its lattice, in the DFT code (3 atoms): 19 s on 16 vCPUs (AMD EPYC).", "RPBE single point, with a search for lower electronic states, in the DFT code, 2 runs (161 to 162 atoms): 14 to 22 s each on one H200.", "RPBE single point, with a search for lower electronic states, in the DFT code, 3 runs (161 to 432 atoms): 25 to 32 s each on one H100.", "r²SCAN single point, with a search for lower electronic states, in the DFT code, 11 runs (80 to 81 atoms): 213 to 501 s each on 8 vCPUs (AMD EPYC).", "PBEsol single point, with a search for lower electronic states, in the DFT code, 4 runs (80 to 81 atoms): 78 to 147 s each on 8 vCPUs (AMD EPYC, Intel Xeon).", "RPBE single point, with a search for lower electronic states, in the DFT code, 4 runs (80 to 81 atoms): 91 to 142 s each on 8 vCPUs (AMD EPYC).", "r²SCAN relaxation (80 atoms): 47 s on 8 vCPUs (AMD EPYC).", "rev-vdW-DF2 stresses of the perfect crystal, for its lattice, in the DFT code (3 atoms): 36 s on 16 vCPUs (Intel Xeon).", "rev-vdW-DF2 single point, with a search for lower electronic states, in the DFT code, 2 runs (80 to 81 atoms): 110 to 112 s each on 8 vCPUs (AMD EPYC).", "r²SCAN relaxation (431 atoms): 21 s on one H100.", "rev-vdW-DF2 single point, with a search for lower electronic states, in the DFT code, 2 runs (431 to 432 atoms): 30 to 34 s each on one H100."]}